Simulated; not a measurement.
{"property": "binding of a point defect to a dislocation", "host": "Mo", "host_structure": "bcc", "dislocation": "1/2⟨111⟩ edge dislocation", "burgers_vector": "1/2⟨111⟩, 2.71 Å long", "line": "⟨112⟩", "glide_plane": "{110}", "defect": "Ir in place of Mo", "series": ["Substitutes for Mo, and its vacancy, at the 1/2⟨111⟩ edge dislocation in Mo, by defect", "Ir in place of Mo at the dislocations of Mo, by dislocation", "Substitutional Ir at the 1/2⟨111⟩ edge dislocation in bcc elements, by host"], "definition": "The defect's energy in the perfect crystal less that at its best place found at the core, each over the same cell without it, so that a positive value means attraction. The defect is defined by the atoms added and removed, and may take any shape.", "cell": "A periodic cell of 609 atoms, 7.7 Å long along the line, has two straight dislocations of opposite sign. Each lies 24 Å from the nearest other, and the cell was strained to cancel its mean normal stresses across the line, which leaves shear stresses of up to 0.1 GPa. One dislocation takes the defect.", "method": "Plane-wave PAW DFT in our DFT code, at 0 K, with no vibrations or spin–orbit coupling. Every run has a cutoff of 330 eV (the middle of its fade, and below the program's default for many elements) and Gaussian smearing of 0.25 eV. PBEsol relaxed the structures, at its own lattice. The values in r²SCAN and RPBE are single points on those, scaled to each one's own volume. Each supercell's energy follows our DFT code's search for lower electronic states, magnetic ones included. The reference is a perfect supercell of 216 atoms with the same length along the line. Forces are under 0.02 eV/Å, with the atoms over 11 Å across the line from the defect held, on a 1×1×2 k-mesh that is shifted by a quarter step. Half-shifted meshes of 2×2×8 and 3×3×8 in the two cells, run from the same moments with no new search, change PBEsol's binding by +0.03 eV, which is added to each method's value. They also decide between places within 0.08 eV.", "search": "At the core the learned potential PET-MAD made 48 relaxations, from unlike sites and from random leaps. DFT relaxed 6 structures: the lowest of those and some sites picked for their strain or bonding. The perfect crystal was searched likewise, with 1 in DFT.", "known_errors": "This kind of calculation narrowly missed its check against measurements. r²SCAN gave 9 of 13 bindings within a factor of 1.5 (median error 18%), while H in Al, N in Fe, O in Ta and Ag in Al were 36 to 70% too weak. Differences between like cases had 13 of 16 signs right, but a median error of 53%, where 50% was allowed. That covers only the hosts Al, Fe, Ni, Cu, Ag, Ta and W. In a test with embedded-atom potentials, this cell bound a vacancy 6% more strongly in W and 2% more strongly in Fe than a cell over twice as wide. In 5 DFT repeats, a line at least half as long again changed the binding by 0.015 eV (3%) on average. In 11 random cases, a search twice as wide and from another seed changed none by over 0.03 eV (3%). On nine bindings in Al, Cu, Mo and W, eight of them in smaller cells, r²SCAN in VASP differed by 0.012 eV (2%) on average, and by at most 0.035 eV (9%). On 27 in Al, Nb and Ta it differed by 0.029 eV (4%) on average, and most for Fe, whose moments differed too: by 0.12 eV (14%) in Ta, and by 0.23 eV in Nb, where our DFT code found no binding. In 58 tests of r²SCAN, PBEsol and RPBE on small cells, these settings gave forces within 0.5% of those at 600 eV with the default cores.", "binding_energy_eV": {"PBEsol": 1.04, "r²SCAN": 1.12, "RPBE": 1.02}, "agreement": "All find attraction. They span 0.10 eV, or 9% of their mean size.", "by_place": {"about": "PBEsol's binding at each unlike place that it relaxed, on the relaxations' mesh, plus the finer meshes' change of the best place's binding. So the other rows can be 0.1 eV off.", "columns": ["x from the core's middle (Å)", "y", "the clean site's volume (% over the crystal's)", "nearest atoms", "binding (eV)"], "rows": [[-0.2, -0.7, -3.3, "12 Mo at 2.50–2.98 Å", 1.04], [0.7, -0.7, -3.4, "12 Mo at 2.49–3.00 Å", 1.0], [-1.9, -0.7, -2.7, "12 Mo at 2.49–3.06 Å", 0.8], [0.3, 1.8, 15.5, "11 Mo at 2.61–3.23 Å", 0.55], [-0.2, -2.9, -4.9, "14 Mo at 2.63–3.10 Å", 0.2], [-4.7, -13.9, 0.0, "14 Mo at 2.74–3.10 Å", -0.02, "between the dislocations"]]}, "structures_in_PBEsol": {"about": "Of the main states. Atoms are given in Å from the guest, with z along the line, and at the core y normal to {110}. The crystal's nearest neighbours are 2.71 Å apart. A Löwdin charge depends on its basis, and suits only a comparison of the two places.", "clean_core": {"atoms_unlike_the_crystal's_by_common_neighbour_analysis_in_7.67_ang_of_line": {"other": 12}}, "at_the_core": {"ang_from_the_core's_middle": 0.7, "side": "the extra half-plane's (compressed)", "clean_site's_Voronoi_volume_percent_over_the_crystal's": -3.3, "nearest_atoms": "12 Mo at 2.50–2.98 Å", "ang_off_its_site": 0.09, "host_atoms_that_moved_over_0.3_bonds": 0, "Lowdin_charge_e": 0.25, "moment_added_to_the_cell_muB": 0.0, "atoms": ["Ir 0.00 0.00 0.00", "Mo 2.49 0.23 0.09", "Mo -2.49 0.24 -0.09", "Mo -0.87 -2.14 1.29", "Mo 0.87 -2.15 -1.29", "Mo 0.81 0.10 2.63", "Mo -0.81 0.10 -2.63", "Mo 0.62 2.39 1.28", "Mo -0.66 2.39 -1.28", "Mo 1.62 0.13 -2.42", "Mo -1.62 0.14 2.42", "Mo -1.71 -2.07 -1.27", "Mo 1.71 -2.08 1.28", "Mo 2.73 2.52 -1.22", "Mo -2.74 2.53 1.22"]}, "in_the_perfect_crystal": {"nearest_atoms": "14 Mo at 2.75–3.08 Å", "ang_off_its_site": 0.0, "host_atoms_that_moved_over_0.3_bonds": 0, "Lowdin_charge_e": 0.23, "moment_added_to_the_cell_muB": 0.0, "atoms": ["Ir 0.00 0.00 0.00", "Mo 2.75 0.00 0.00", "Mo 0.91 -2.24 -1.30", "Mo -0.92 -2.24 1.30", "Mo -0.92 2.24 1.30", "Mo -2.75 0.00 -0.01", "Mo 0.91 0.00 2.59", "Mo 0.91 2.25 -1.30", "Mo -0.92 0.00 -2.60", "Mo -1.79 0.00 2.50", "Mo 1.78 0.00 -2.50", "Mo 1.78 -2.17 1.26", "Mo 1.78 2.18 1.26", "Mo -1.78 -2.18 -1.26", "Mo -1.78 2.18 -1.26"]}}, "run_times": ["PBEsol relaxation of the host alone in the dipole's cell, with a search for lower electronic states, in our DFT code (609 atoms): 185 s on one H200.", "a search of a defect's sites and shapes, with the learned potential PET-MAD, 2 runs (216 to 609 atoms): 52 to 240 s each on 16 vCPUs (AMD EPYC).", "PBEsol relaxation of the defect in the dipole's cell, with a search for lower electronic states, in our DFT code, 4 runs (609 atoms): 162 to 182 s each on one H200.", "PBEsol relaxation of the defect in the dipole's cell, with a search for lower electronic states, in our DFT code, 2 runs (609 atoms): 169 to 178 s each on one H100.", "PBEsol single point of the host alone in the dipole's cell, on a finer mesh, in our DFT code (609 atoms): 98 s on one H100.", "PBEsol single point of the defect in the dipole's cell, on a finer mesh, in our DFT code (609 atoms): 84 s on one H200.", "PBEsol single point of the defect in the dipole's cell, on a finer mesh, in our DFT code (609 atoms): 101 s on one H100.", "r²SCAN single point of the defect in the dipole's cell, with a search for lower electronic states, in our DFT code (609 atoms): 345 s on one H200.", "r²SCAN single point of the host alone in the dipole's cell, with a search for lower electronic states, in our DFT code (609 atoms): 339 s on one H100.", "RPBE single point of the defect in the dipole's cell, with a search for lower electronic states, in our DFT code (609 atoms): 148 s on one H200.", "RPBE single point of the host alone in the dipole's cell, with a search for lower electronic states, in our DFT code (609 atoms): 151 s on one H200.", "PBEsol relaxation of the host alone in the perfect supercell, with a search for lower electronic states, in our DFT code (216 atoms): 730 s on 16 vCPUs (AMD EPYC).", "PBEsol relaxation of the defect in the perfect supercell, with a search for lower electronic states, in our DFT code (216 atoms): 861 s on 16 vCPUs (AMD EPYC).", "PBEsol single point of the host alone in the perfect supercell, on a finer mesh, in our DFT code (216 atoms): 25 s on one H200.", "PBEsol single point of the defect in the perfect supercell, on a finer mesh, in our DFT code (216 atoms): 28 s on one H200.", "r²SCAN single point of the defect in the perfect supercell, with a search for lower electronic states, in our DFT code (216 atoms): 1,536 s on 16 vCPUs (AMD EPYC).", "r²SCAN single point of the host alone in the perfect supercell, with a search for lower electronic states, in our DFT code (216 atoms): 1,361 s on 16 vCPUs (AMD EPYC).", "RPBE single point of the defect in the perfect supercell, with a search for lower electronic states, in our DFT code (216 atoms): 786 s on 16 vCPUs (AMD EPYC).", "RPBE single point of the host alone in the perfect supercell, with a search for lower electronic states, in our DFT code (216 atoms): 723 s on 16 vCPUs (AMD EPYC)."]}